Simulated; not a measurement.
{"material": "Pm-3m SrMnO₃(111) on R-3m Sr₃P₂O₈(0001)", "family": "junctions of semiconductors and insulators", "design": {"substrate": "Sr3P2O8", "film": "SrMnO3", "fit": 1}, "method": "One abrupt interface between two stoichiometric slabs in vacuum, at 0 K, with the film strained to the substrate. Indices are on the axes of each space group's standard setting. Each crystal was relaxed beforehand in r²SCAN+rVV10 in VASP. The learned potential PET-MAD ranked its faces and endings, and with D3 chose the arrangement, and but for magnetic metals and some other magnets set the film's thinning and inner displacements and each slab's far face, which DFT holds as they are. r²SCAN+rVV10 in our DFT code (PAW, 480 eV, dipole correction) relaxed up to 6 Å on each side of the interface, and the same atoms of each slab alone, for up to three pairs of endings. The values are those of the pair with the highest work of separation less the cost of its two cuts, which is the potential's less what the bare slabs gain in DFT. Band edges are those of the unstrained bulk crystals in HSE06, plus any spin–orbit shift from r²SCAN in VASP, lined up by the atoms' potentials in each slab's middle, and followed to the interface along any field there.", "check_against_measurements": {"summary": "The valence offsets were compared with published measurements on 103 pairs, whatever face was measured, and the conduction offsets on 40, many of them derived from measured gaps. They were 0.91 and 0.93 eV off (root mean square). Half of the valence offsets were within 0.38 eV, but 19 missed by over 1 eV, and the worst by 3.9 eV. Sorted afterwards, those with a face that is said to be made neutral by a partly filled plane, or with a warning of a field, did no better than predicting no change, and those with a gap of over 6 eV were about 1.2 eV off. The work and the dipole are unchecked. About a fifth of the library was added after this comparison: most of its magnets, ordered alloys and semimetals, every crystal of over 24 atoms, and those with Pr, Nd or a noble gas.", "properties": {"valence offset": {"bar": "missed, with a mean error in a change of 0.92 eV, against a bar of 0.35 and 1.76 for predicting no change", "least_change_taken_as_resolved": "0.95 eV"}, "conduction offset": {"bar": "missed, with a mean error in a change of 0.70 eV, against a bar of 0.35 and 1.42 for predicting no change", "least_change_taken_as_resolved": "0.95 eV"}}}, "known_limit": "Our DFT code often warns that a k-mesh, which is shifted off Γ, lacks the crystal's symmetry. For 107 bulk crystals with that warning, the HSE06 gaps were within 0.1 eV of VASP's. Its effect on the slabs is untested.", "warnings": ["HSE06 can miss a magnet's gap by over 1 eV. It makes those of iron(III)'s and chromium(III)'s oxides too wide, and those of manganese(II)'s compounds too narrow.", "Nothing tests how far the two crystals would react in time, or whether this interface could be grown. Other faces, endings or oxygen contents can give very different values."], "caution": "Some of these results are doubtful; see the notes after them.", "substrate": {"formula": "Sr3P2O8", "space_group": "R-3m", "lattice_lengths_A": [5.363, 5.363, 19.742], "face": "(0001)", "cells_in_the_ending": 1, "outer_planes_before_relaxing": "Sr, O₃ at 0.5 Å, P at 1.1 Å, SrO₂ at 2.5 Å", "on_the_relaxed_bare_face": "each element's outermost atom lies at a depth of 0.0 Å for Sr, 0.4 Å for O and 0.9 Å for P", "hse06_gap_eV": 7.53, "r2scan_rvv10_gap_without_spin_orbit_coupling_eV": 6.48, "spin_orbit_coupling_included": true, "bare_ionisation_energy_eV": 5.41, "bare_electron_affinity_eV": -2.12}, "film": {"formula": "SrMnO3", "space_group": "Pm-3m", "lattice_lengths_A": [3.789, 3.789, 3.789], "face": "(111)", "cells_in_the_ending": 2, "outer_planes_before_relaxing": "Sr₂O₄, Mn₂ at 1.1 Å, Sr₂O₆ at 2.2 Å", "on_the_relaxed_bare_face": "each element's outermost atom lies at a depth of 0.0 Å for O, 0.3 Å for Sr and 1.3 Å for Mn", "space_group_note": "The group is that without the spins. The cell was relaxed in a magnetic order of lower symmetry.", "note": "The lattice lengths are the unstrained crystal's, and the bare levels the strained film's.", "hse06_gap_eV": 1.95, "r2scan_rvv10_gap_without_spin_orbit_coupling_eV": 0.97, "spin_orbit_coupling_included": false, "bare_ionisation_energy_eV": 5.6, "bare_electron_affinity_eV": 3.65}, "fit": "2 cells of SrMnO₃(111) on 2 of Sr₃P₂O₈(0001), with [01-1] along [1-210], in 49.8 Å² and 188 atoms; the film is strained by +0.1% and +0.1% in the plane and +0.1% along its normal", "values": {"valence_offset_eV": 0.68, "conduction_offset_eV": -4.91, "work_of_separation_J_per_m2": 1.25, "shortest_distance_across_A": 2.5, "interface_dipole_eV": 0.86, "alignment": "straddling (type I), with the lower conduction edge in SrMnO₃ and the higher valence edge in SrMnO₃"}, "standard_errors": {}, "definitions": {"valence_offset_eV": "The film's valence edge less the substrate's.", "conduction_offset_eV": "The film's conduction edge less the substrate's.", "work_of_separation_J_per_m2": "The energy to part the interface into two relaxed slabs, with the film still strained.", "shortest_distance_across_A": "The shortest distance between an atom of the substrate and one of the film.", "interface_dipole_eV": "How far joining raises the film's levels against the substrate's, from where a common vacuum level puts them."}, "search": ["the learned potential PET-MAD, with D3's dispersion, relaxed 32 placings of 2 pairs of endings, and has a work of separation of 1.37 J/m² for this one", "Sr₃P₂O₈ ends, before relaxing and in one cell of its face, in Sr, O₃ at 0.5 Å, P at 1.1 Å, SrO₂ at 2.5 Å", "SrMnO₃(111) is made neutral by a partly filled outer plane, and ends, before relaxing and in 2 cells of its face, in Sr₂O₄, Mn₂ at 1.1 Å, Sr₂O₆ at 2.2 Å", "the potential has no spin, and was given Ge in place of Mn"], "other_endings": ["in the same DFT with SrMnO₃ ending in O₂, Mn₂ at 1.1 Å, Sr₂O₆ at 2.2 Å, which ranks 0.42 J/m² behind: valence offset −0.72 eV, conduction offset −6.30 eV, dipole −0.53 eV and work of separation 0.55 J/m², with a bare ionisation energy of 5.60 eV for SrMnO₃ and O–Sr nearest across (its joined cell's furthest atom, of O, moved 1.76 Å; less sure, for charge in r²SCAN's own bands, states deep in a bare slab's gap, a rearranged joined cell, a rearranged bare slab and an unsettled relaxation)"], "bonding": "shortest distance across 2.50 Å (O–Sr, the film's atom first); contacts within 1.17 times their covalent radii and 0.7 Å of both atoms' shortest: O–Sr 8.0 per nm² at 2.50–2.61 Å, Sr–O 12.0 per nm² at 2.53–2.97 Å", "magnetism": ["bulk SrMnO₃ is antiferromagnetic, with 2.7 µB on Mn, which came lowest from 4 collinear starts in VASP's r²SCAN before it was relaxed, by 11 meV for each magnetic atom; longer and non-collinear orders weren't tried, and the real crystal's may differ", "in our DFT code's spheres, which differ from VASP's, its magnetic atoms nearest the interface have 2.0 to 2.3 µB on Mn, against 2.1 to 2.3 µB on Mn at the bare face; inside the slab they have 2.4 µB on Mn", "SrMnO₃'s cells are counted as magnetic ones, and its slab's moments needn't cancel", "SrMnO₃'s edges leave out spin–orbit coupling", "with spins started as in the bulk, the joined cell has 5.5 µB, and its parts 5.5"], "moments_of_the_structures_atoms_bohr_magnetons": [0.0, 0.0, 0.0, 0.0, -0.0, 0.0, -0.0, 0.0, 0.0, 0.0, 0.0, -0.0, 0.0, 0.0, 0.0, 0.0, 0.0, 0.0, -0.0, 0.0, -0.0, -0.0, -0.0, -0.0, -0.0, -0.0, 0.0, -0.0, -0.0, -0.0, -0.0, 0.0, 0.0, -0.0, -0.0, 0.0, 0.0, 0.0, 0.0, -0.0, 0.0, 0.0, -0.0, -0.0, 0.0, -0.0, -0.0, -0.0, 0.0, -0.0, -0.0, -0.0, 0.0, -0.0, -0.0, 0.0, 0.0, -0.0, -0.0, -0.0, 0.0, -0.0, -0.0, -0.0, -0.0, 0.0, -0.0, -0.0, -0.0, -0.0, 0.0, 0.0, -0.0, 0.0, -0.0, -0.0, 0.0, -0.0, 0.01, 0.04, 2.01, 2.02, 0.0, -0.01, 0.01, 0.0, 0.0, 0.01, 0.05, 0.03, -2.35, -2.14, 0.08, -0.0, -0.04, -0.0, -0.03, 0.0, 0.01, 0.0, 2.36, 2.32, -0.0, 0.01, -0.0, -0.0, 0.0, -0.01, -0.01, -0.01, -2.39, -2.4, -0.01, -0.0, -0.0, 0.0, 0.0, -0.0, 0.0, -0.0, 2.38, 2.39, 0.0, -0.0, 0.0, 0.0, -0.0, 0.0, 0.0, -0.0, -2.39, -2.39, 0.0, 0.0, 0.0, -0.0, 0.0, 0.0, 0.0, 0.0, 2.4, 2.39, -0.0, -0.0, -0.0, -0.0, 0.0, -0.0, -0.0, -0.0, -2.38, -2.37, -0.01, 0.01, 0.0, 0.0, 0.01, 0.0, -0.0, -0.0, 2.38, 2.43, -0.0, -0.02, 0.0, 0.01, -0.0, 0.01, -0.03, -0.01, -2.18, -2.25, 0.06, 0.02, 0.04, 0.0, -0.09, -0.06, -0.05, -0.0, 2.04, 2.33, 0.0, 0.01, 0.0, 0.05, 0.06, 0.05], "structure": {"cell_A": [[5.363, 0.0, 0.0], [0.0, 9.289, 0.0], [0.0, 0.0, 57.6]], "symbols": "Sr O O O P O Sr O P O O O Sr Sr O O O P O Sr O P O O O Sr Sr O O O P O Sr O P O O O Sr Sr O O O P O Sr O P O O O Sr Sr O O O P O Sr O P O O O Sr Sr O O O P O Sr O P O O O Sr O O Mn Mn Sr O O O Sr O O O Mn Mn O O O Sr O O O Sr Mn Mn Sr O O O Sr O O O Mn Mn O O O Sr O O O Sr Mn Mn Sr O O O Sr O O O Mn Mn O O O Sr O O O Sr Mn Mn Sr O O O Sr O O O Mn Mn O O O Sr O O O Sr Mn Mn Sr O O O Sr O O O Mn Mn O O O Sr O O O Sr Mn Mn Sr O Sr O O O", "substrate_atoms": 78, "positions_from_the_learned_potential_A": [[0.0, 9.29, 6.63], [3.94, 2.27, 7.0], [1.43, 2.28, 7.0], [2.67, 0.1, 6.99], [2.68, 1.55, 7.53], [5.36, 9.28, 8.93], [0.0, 3.1, 8.94], [2.68, 1.54, 9.07], [5.36, 9.29, 10.47], [1.42, 3.92, 10.98], [3.94, 3.91, 10.98], [0.0, 1.46, 10.97], [2.68, 1.55, 11.5], [-0.0, 3.1, 13.05], [1.26, 0.73, 13.59], [4.11, 0.73, 13.59], [2.68, 3.19, 13.59], [2.68, 4.64, 14.12], [0.0, 3.1, 15.49], [2.68, 1.55, 15.57], [2.68, 4.64, 15.65], [0.0, 3.1, 17.02], [4.11, 2.37, 17.54], [1.26, 2.37, 17.54], [-0.0, 4.55, 17.54], [2.68, 4.64, 18.08], [2.68, 1.55, 19.63], [1.27, 3.83, 20.2], [4.11, 3.83, 20.12], [0.0, 1.64, 20.13], [5.36, 3.09, 20.67], [2.6, 1.47, 22.01], [0.08, 9.28, 22.15], [5.29, 3.07, 22.19], [2.71, 1.55, 23.54], [1.46, 0.83, 24.14], [3.99, 0.84, 24.02], [2.71, 3.01, 24.0], [0.06, 3.03, 24.57], [2.68, 4.64, 6.63], [1.26, 6.91, 7.0], [4.12, 6.93, 7.0], [5.35, 4.75, 6.99], [5.36, 6.19, 7.53], [2.68, 4.64, 8.93], [2.68, 7.75, 8.94], [5.36, 6.18, 9.07], [2.68, 4.64, 10.47], [4.1, 8.56, 10.98], [1.26, 8.56, 10.98], [2.68, 6.1, 10.97], [5.36, 6.19, 11.5], [2.68, 7.74, 13.05], [3.94, 5.37, 13.59], [1.42, 5.37, 13.59], [-0.0, 7.84, 13.59], [5.36, 9.29, 14.12], [2.68, 7.74, 15.49], [5.36, 6.19, 15.57], [5.36, 9.29, 15.65], [2.68, 7.74, 17.02], [1.42, 7.02, 17.54], [3.94, 7.02, 17.54], [2.68, 9.19, 17.54], [-0.0, 9.29, 18.08], [5.36, 6.19, 19.63], [3.94, 8.46, 20.21], [1.42, 8.46, 20.12], [2.67, 6.28, 20.13], [2.66, 7.73, 20.68], [5.19, 6.15, 22.15], [2.78, 4.72, 22.17], [2.57, 7.68, 22.21], [5.35, 6.19, 23.68], [4.13, 5.48, 24.34], [1.25, 5.42, 24.11], [5.36, 7.65, 24.18], [2.69, 7.84, 24.65], [2.94, 6.35, 50.82], [0.24, 9.17, 50.97], [2.84, 5.32, 49.48], [0.28, 0.15, 49.3], [0.2, 3.45, 48.65], [2.77, 3.57, 49.33], [4.22, 5.52, 48.36], [1.4, 5.68, 48.5], [3.03, 8.62, 50.82], [5.24, 8.04, 48.37], [1.86, 0.82, 48.87], [4.38, 1.25, 48.67], [2.92, 1.54, 47.5], [0.14, 6.49, 47.46], [0.25, 4.74, 46.34], [4.13, 2.54, 46.42], [1.5, 2.4, 46.68], [2.81, 4.84, 46.34], [2.92, 0.16, 46.34], [1.47, 7.14, 46.29], [4.24, 7.03, 46.2], [0.18, 0.12, 46.2], [0.14, 3.29, 45.28], [2.86, 7.86, 45.31], [2.86, 1.7, 44.16], [0.17, 1.7, 44.16], [1.52, 4.02, 44.16], [4.2, 4.02, 44.16], [0.17, 6.34, 44.16], [2.86, 6.34, 44.16], [4.2, 8.66, 44.16], [1.52, 8.66, 44.16], [0.17, 0.15, 43.07], [2.86, 4.79, 43.07], [2.86, 3.25, 41.97], [1.52, 0.92, 41.97], [4.2, 0.92, 41.97], [0.17, 3.25, 41.97], [0.17, 7.89, 41.97], [4.2, 5.57, 41.97], [1.52, 5.57, 41.97], [2.86, 7.89, 41.97], [2.86, 1.7, 40.88], [0.17, 6.34, 40.88], [0.17, 0.15, 39.78], [2.86, 0.15, 39.78], [4.2, 2.47, 39.78], [1.52, 2.47, 39.78], [2.86, 4.79, 39.78], [0.17, 4.79, 39.78], [1.52, 7.12, 39.78], [4.2, 7.12, 39.78], [2.86, 7.89, 38.69], [0.17, 3.25, 38.69], [0.17, 1.7, 37.59], [4.2, 8.66, 37.59], [1.52, 8.66, 37.59], [2.86, 1.7, 37.59], [2.86, 6.34, 37.59], [1.52, 4.02, 37.59], [4.2, 4.02, 37.59], [0.17, 6.34, 37.59], [0.17, 0.15, 36.5], [2.86, 4.79, 36.5], [2.86, 7.89, 35.4], [0.17, 7.89, 35.4], [1.52, 0.92, 35.4], [4.2, 0.92, 35.4], [0.17, 3.25, 35.4], [2.86, 3.25, 35.4], [4.2, 5.57, 35.4], [1.52, 5.57, 35.4], [0.17, 6.34, 34.31], [2.86, 1.7, 34.31], [2.86, 0.15, 33.22], [1.52, 7.12, 33.22], [4.2, 7.12, 33.22], [0.17, 0.15, 33.22], [0.17, 4.79, 33.22], [4.2, 2.47, 33.22], [1.52, 2.47, 33.22], [2.86, 4.79, 33.22], [2.86, 7.89, 32.12], [0.17, 3.25, 32.12], [0.17, 6.37, 31.09], [2.95, 6.31, 30.86], [4.21, 8.64, 31.02], [1.52, 8.6, 30.99], [2.87, 1.67, 30.95], [0.2, 1.7, 31.04], [1.55, 4.01, 31.15], [4.28, 4.08, 30.97], [2.74, 4.69, 30.0], [0.18, 0.2, 29.89], [0.11, 7.94, 28.76], [4.2, 5.72, 27.82], [1.34, 5.46, 28.96], [2.89, 7.97, 28.76], [2.89, 3.38, 28.85], [1.54, 0.91, 28.84], [4.2, 0.94, 28.86], [0.11, 3.14, 28.7], [0.38, 6.44, 27.84], [2.86, 1.61, 27.45], [2.74, 4.54, 26.25], [1.46, 6.84, 26.58], [0.18, 0.28, 26.41], [2.94, 9.28, 26.68], [4.19, 2.51, 26.65], [1.47, 2.46, 26.69]], "relaxed_positions_A": [[0.0, 9.29, 6.63], [3.94, 2.27, 7.0], [1.43, 2.28, 7.0], [2.67, 0.1, 6.99], [2.68, 1.55, 7.53], [5.36, 9.28, 8.93], [0.0, 3.1, 8.94], [2.68, 1.54, 9.07], [5.36, 9.29, 10.47], [1.42, 3.92, 10.98], [3.94, 3.91, 10.98], [0.0, 1.46, 10.97], [2.68, 1.55, 11.5], [0.0, 3.1, 13.05], [1.26, 0.73, 13.59], [4.11, 0.73, 13.59], [2.68, 3.19, 13.59], [2.68, 4.64, 14.12], [0.0, 3.1, 15.49], [2.68, 1.55, 15.57], [2.68, 4.64, 15.65], [0.0, 3.1, 17.02], [4.11, 2.37, 17.54], [1.26, 2.37, 17.54], [0.0, 4.55, 17.54], [2.68, 4.64, 18.08], [2.68, 1.55, 19.63], [1.27, 3.84, 20.2], [4.11, 3.84, 20.13], [0.0, 1.64, 20.14], [5.36, 3.1, 20.67], [2.61, 1.49, 22.02], [0.08, 9.28, 22.15], [5.29, 3.08, 22.2], [2.7, 1.55, 23.55], [1.46, 0.83, 24.14], [3.98, 0.84, 24.03], [2.71, 3.02, 24.02], [0.05, 3.02, 24.56], [2.68, 4.64, 6.63], [1.26, 6.91, 7.0], [4.12, 6.93, 7.0], [5.35, 4.75, 6.99], [5.36, 6.19, 7.53], [2.68, 4.64, 8.93], [2.68, 7.75, 8.94], [5.36, 6.18, 9.07], [2.68, 4.64, 10.47], [4.1, 8.56, 10.98], [1.26, 8.56, 10.98], [2.68, 6.1, 10.97], [5.36, 6.19, 11.5], [2.68, 7.74, 13.05], [3.94, 5.37, 13.59], [1.42, 5.37, 13.59], [0.0, 7.84, 13.59], [5.36, 9.29, 14.12], [2.68, 7.74, 15.49], [5.36, 6.19, 15.57], [5.36, 9.29, 15.65], [2.68, 7.74, 17.02], [1.42, 7.02, 17.54], [3.94, 7.02, 17.54], [2.68, 9.19, 17.54], [0.0, 9.29, 18.08], [5.36, 6.19, 19.63], [3.94, 8.46, 20.22], [1.42, 8.46, 20.14], [2.68, 6.28, 20.15], [2.66, 7.73, 20.69], [5.21, 6.16, 22.17], [2.77, 4.72, 22.17], [2.58, 7.7, 22.22], [5.35, 6.19, 23.7], [4.13, 5.49, 24.36], [1.26, 5.43, 24.14], [5.37, 7.66, 24.21], [2.69, 7.87, 24.65], [2.95, 6.33, 50.78], [0.25, 9.15, 50.93], [2.84, 5.3, 49.44], [0.29, 0.13, 49.26], [0.21, 3.43, 48.61], [2.78, 3.55, 49.28], [4.23, 5.5, 48.31], [1.41, 5.66, 48.45], [3.04, 8.61, 50.77], [5.25, 8.02, 48.33], [1.87, 0.8, 48.83], [4.39, 1.23, 48.62], [2.93, 1.52, 47.45], [0.14, 6.47, 47.41], [0.26, 4.72, 46.3], [4.14, 2.52, 46.37], [1.51, 2.38, 46.63], [2.82, 4.82, 46.3], [2.93, 0.14, 46.29], [1.47, 7.12, 46.25], [4.25, 7.01, 46.15], [0.19, 0.1, 46.15], [0.15, 3.27, 45.23], [2.87, 7.84, 45.27], [2.86, 1.68, 44.12], [0.18, 1.68, 44.12], [1.52, 4.0, 44.12], [4.21, 4.0, 44.12], [0.18, 6.32, 44.12], [2.86, 6.32, 44.12], [4.21, 8.65, 44.12], [1.52, 8.65, 44.12], [0.18, 0.13, 43.02], [2.86, 4.77, 43.02], [2.86, 3.23, 41.93], [1.52, 0.9, 41.93], [4.21, 0.9, 41.93], [0.18, 3.23, 41.93], [0.18, 7.87, 41.93], [4.21, 5.55, 41.93], [1.52, 5.55, 41.93], [2.86, 7.87, 41.93], [2.86, 1.68, 40.83], [0.18, 6.32, 40.83], [0.18, 0.13, 39.74], [2.86, 0.13, 39.74], [4.21, 2.45, 39.74], [1.52, 2.45, 39.74], [2.86, 4.77, 39.74], [0.18, 4.77, 39.74], [1.52, 7.1, 39.74], [4.21, 7.1, 39.74], [2.86, 7.87, 38.64], [0.18, 3.23, 38.64], [0.18, 1.68, 37.55], [4.21, 8.65, 37.55], [1.52, 8.65, 37.55], [2.86, 1.68, 37.55], [2.86, 6.32, 37.55], [1.52, 4.0, 37.55], [4.21, 4.0, 37.55], [0.18, 6.32, 37.55], [0.18, 0.13, 36.46], [2.86, 4.77, 36.46], [2.86, 7.87, 35.36], [0.18, 7.87, 35.36], [1.52, 0.9, 35.36], [4.21, 0.9, 35.36], [0.18, 3.23, 35.36], [2.86, 3.23, 35.36], [4.21, 5.55, 35.36], [1.52, 5.55, 35.36], [0.18, 6.32, 34.27], [2.86, 1.68, 34.27], [2.86, 0.13, 33.17], [1.52, 7.1, 33.17], [4.21, 7.1, 33.17], [0.18, 0.13, 33.17], [0.18, 4.77, 33.17], [4.21, 2.45, 33.17], [1.52, 2.45, 33.17], [2.86, 4.77, 33.17], [2.86, 7.87, 32.08], [0.18, 3.23, 32.08], [0.19, 6.37, 31.09], [2.93, 6.35, 30.89], [4.2, 8.65, 31.02], [1.53, 8.62, 30.99], [2.86, 1.64, 30.97], [0.2, 1.7, 31.0], [1.61, 4.0, 31.08], [4.3, 4.08, 30.88], [2.78, 4.67, 29.94], [0.17, 0.19, 29.88], [0.08, 7.93, 28.77], [4.18, 5.69, 27.89], [1.42, 5.4, 28.89], [2.88, 7.99, 28.82], [2.88, 3.28, 28.83], [1.48, 0.88, 28.83], [4.21, 0.92, 28.86], [0.13, 3.12, 28.72], [0.37, 6.42, 27.87], [2.84, 1.66, 27.56], [2.72, 4.52, 26.23], [1.41, 6.8, 26.61], [0.17, 0.3, 26.46], [2.9, 9.35, 26.7], [4.15, 2.49, 26.64], [1.48, 2.45, 26.66]], "largest_force_eV_per_A": 0.05}, "notes_on_the_results": {"warnings": ["Alone, the slab of SrMnO₃ has states deep in its gap, as a face that isn't fully reconstructed does. Its bare levels, the dipole and the work may therefore be far from a real surface's, and so may the line-up where the crystals hardly bond.", "The joined cell has next to no gap in r²SCAN, so the offsets depend on how the states there are filled.", "Alone, the slab of SrMnO₃ has rearranged, moving an atom of O by 1.5 Å. Its bare levels are that slab's, and the work is measured against it."]}, "run_times": ["structure search with the learned potential PET-MAD and D3 (188 atoms): 717 s on 16 vCPUs (AMD EPYC).", "r²SCAN+rVV10 potentials and edges of a bulk crystal in our DFT code, 2 runs (10 to 13 atoms): 6 to 9 s each on 16 vCPUs (AMD EPYC).", "HSE06 band edges of a bulk crystal in our DFT code, 2 runs (10 to 13 atoms): 10 to 11 s each on 16 vCPUs (AMD EPYC).", "r²SCAN+rVV10 relaxation of a slab in our DFT code, 6 runs (78 to 188 atoms): 326 to 3,773 s each on 16 vCPUs (Intel Xeon).", "r²SCAN+rVV10 single point of a slab in our DFT code, 5 runs (78 to 188 atoms): 37 to 811 s each on 16 vCPUs (Intel Xeon).", "r²SCAN+rVV10 relaxation of a slab in our DFT code, 2 runs (110 to 188 atoms): 3,719 to 9,975 s each on 16 vCPUs (Intel Xeon)."]}